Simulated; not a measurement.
{"formula": "SrTiSi3O9", "space_group": "P-6c2", "property": "phonon spectrum", "method": {"name": "harmonic phonons by finite displacements in r²SCAN", "program": "The DFT code for the forces and phonopy 4.13 for the interpolation, with our own scripts for the force constants and sums", "known_error": "In our tests of r²SCAN on insulators without moments, the highest optical frequency at Γ, without any longitudinal shift, was typically 1.3% from the measured one (91 crystals) and the entropy at 298 K 1.2% (62), with nine in ten within about 6 and 4%, but one soft polar mode was 30% too low."}, "notes": ["The force constants are from frozen waves at 4 distinct wavevectors, on a superlattice that is at least 13 Å across.", "The LO–TO splitting is from Born charges and ε∞ found by perturbation theory with r²SCAN.", "The sums over the modes are given whether or not the crystal survives to each temperature, and leave out anharmonicity and thermal expansion.", "An instability between the calculated wavevectors could be missed, as could a weak one to a uniform strain.", "The Debye temperature is that of a Debye spectrum with the same mean frequency, and can lie far from the usual one, which rests on the sound waves.", "The dispersion's lines are in the reciprocal axes of the conventional cell, and run from Γ up to the wave that doubles the primitive cell. A point with * is interpolated, which is least sure for the lowest branches, and can make a real mode imaginary. At ζ = 0 the longitudinal modes have their shift for that direction.", "The remaining notes are on the crystal's structure and ground state.", "In a wide-gap oxide of Ti, V, Nb, Ta, Mo or W, the gap in r²SCAN is typically 0 to 15% below the measured edge of absorption, by our tests."], "structure": {"cell": {"a": 6.515, "c": 9.82}, "sites": [["Sr", "2a", 0, 0, 0], ["Ti", "2c", "1/3", "2/3", 0], ["Si", "6k", 0.4383, 0.0429, 0.25], ["O", "6k", 0.4104, 0.2791, 0.25], ["O", "12l", 0.0978, 0.4086, 0.1124]], "relaxed_in": "r²SCAN", "starting_structure": "a guess, made by putting other elements into a known structure and scaling its cell"}, "values": {"has_imaginary_modes": false, "highest_frequency_cm-1": 1130, "optical_frequencies_at_gamma_cm-1": [84, 85, 86, 86, 117, 117, 138, 138, 150, 150, 156, 156, 183, 194, 200, 200, 202, 213, 213, 230, 230, 267, 270, 270, 280, 300, 300, 304, 312, 336, 351, 351, 353, 369, 369, 374, 374, 374, 391, 391, 397, 397, 434, 439, 439, 473, 473, 495, 504, 504, 534, 534, 538, 565, 576, 580, 593, 643, 660, 760, 760, 766, 766, 911, 911, 918, 932, 932, 937, 937, 957, 957, 987, 999, 1018, 1044, 1044, 1048, 1048, 1049, 1130], "frequencies_at_zone_boundary_cm-1": {"M": [43, 61, 71, 79, 91, 95, 101, 111, 112, 123, 142, 155, 164, 168, 170, 189, 192, 196, 203, 203, 205, 222, 224, 248, 253, 267, 268, 269, 273, 277, 286, 298, 305, 308, 358, 374, 375, 377, 380, 386, 392, 394, 394, 404, 417, 454, 465, 473, 493, 500, 513, 514, 521, 531, 540, 552, 554, 560, 562, 589, 645, 650, 742, 755, 766, 788, 896, 912, 915, 928, 937, 940, 959, 965, 987, 989, 1003, 1019, 1025, 1055, 1056, 1066, 1100, 1116], "L": [68, 68, 79, 79, 99, 99, 114, 114, 134, 134, 151, 151, 155, 155, 171, 171, 187, 187, 197, 197, 216, 216, 225, 225, 246, 246, 274, 274, 282, 282, 319, 319, 325, 325, 346, 346, 369, 369, 383, 383, 387, 387, 408, 408, 433, 433, 479, 479, 480, 480, 503, 503, 532, 532, 553, 553, 562, 562, 577, 577, 648, 648, 748, 748, 774, 774, 903, 903, 916, 916, 947, 947, 955, 955, 991, 991, 1019, 1019, 1043, 1043, 1057, 1057, 1107, 1107], "A": [68, 68, 68, 68, 84, 84, 117, 117, 117, 117, 147, 147, 154, 154, 154, 154, 194, 194, 210, 210, 210, 210, 248, 248, 254, 254, 254, 254, 318, 318, 318, 318, 326, 326, 374, 374, 374, 374, 395, 395, 398, 398, 398, 398, 412, 412, 451, 451, 451, 451, 514, 514, 523, 523, 523, 523, 577, 577, 586, 586, 652, 652, 763, 763, 763, 763, 917, 917, 917, 917, 951, 951, 951, 951, 995, 995, 1029, 1029, 1046, 1046, 1046, 1046, 1120, 1120]}, "dispersion_cm-1": {"(ζ, 0, 0)": {"ζ = 0": [0, 0, 0, 84, 85, 86, 86, 117, 138, 138, 139, 150, 150, 156, 162, 183, 194, 200, 200, 202, 213, 213, 230, 230, 267, 270, 272, 280, 300, 300, 304, 312, 336, 351, 353, 355, 369, 374, 374, 374, 391, 391, 397, 397, 397, 434, 439, 459, 473, 495, 504, 504, 522, 534, 534, 538, 565, 576, 580, 593, 643, 660, 760, 762, 766, 802, 911, 918, 927, 932, 937, 937, 957, 957, 962, 987, 999, 1018, 1044, 1046, 1048, 1049, 1120, 1130], "ζ = 1/4*": [53, 56, 68, 82, 83, 89, 98, 115, 132, 134, 138, 142, 155, 162, 166, 173, 173, 188, 198, 199, 225, 229, 230, 240, 252, 268, 278, 283, 284, 287, 294, 307, 307, 314, 359, 374, 374, 374, 379, 381, 391, 394, 396, 409, 417, 424, 459, 466, 475, 507, 509, 512, 521, 527, 537, 543, 560, 570, 573, 592, 644, 648, 756, 759, 762, 795, 907, 916, 917, 928, 937, 939, 958, 961, 973, 988, 999, 1018, 1038, 1050, 1052, 1060, 1115, 1118], "ζ = 1/2": [43, 61, 71, 79, 91, 95, 101, 111, 112, 123, 142, 155, 164, 168, 170, 189, 192, 196, 203, 203, 205, 222, 224, 248, 253, 267, 268, 269, 273, 277, 286, 298, 305, 308, 358, 374, 375, 377, 380, 386, 392, 394, 394, 404, 417, 454, 465, 473, 493, 500, 513, 514, 521, 531, 540, 552, 554, 560, 562, 589, 645, 650, 742, 755, 766, 788, 896, 912, 915, 928, 937, 940, 959, 965, 987, 989, 1003, 1019, 1025, 1055, 1056, 1066, 1100, 1116]}, "(ζ, ζ, 0)": {"ζ = 0": [0, 0, 0, 84, 85, 86, 86, 117, 138, 138, 139, 150, 150, 156, 162, 183, 194, 200, 200, 202, 213, 213, 230, 230, 267, 270, 272, 280, 300, 300, 304, 312, 336, 351, 353, 355, 369, 374, 374, 374, 391, 391, 397, 397, 397, 434, 439, 459, 473, 495, 504, 504, 522, 534, 534, 538, 565, 576, 580, 593, 643, 660, 760, 762, 766, 802, 911, 918, 927, 932, 937, 937, 957, 957, 962, 987, 999, 1018, 1044, 1046, 1048, 1049, 1120, 1130], "ζ = 1/3*": [36, 64, 81, 90, 96, 99, 101, 109, 112, 123, 132, 160, 160, 164, 164, 178, 191, 198, 202, 209, 216, 225, 226, 238, 259, 262, 266, 269, 272, 275, 290, 300, 300, 314, 330, 364, 373, 376, 379, 386, 396, 405, 406, 417, 431, 460, 465, 474, 482, 486, 502, 526, 529, 534, 535, 544, 556, 563, 564, 584, 640, 661, 743, 758, 767, 779, 892, 905, 915, 932, 936, 942, 960, 965, 988, 990, 1009, 1017, 1020, 1054, 1063, 1080, 1098, 1101], "ζ = 1/2": [43, 61, 71, 79, 91, 95, 101, 111, 112, 123, 142, 155, 164, 168, 170, 189, 192, 196, 203, 203, 205, 222, 224, 248, 253, 267, 268, 269, 273, 277, 286, 298, 305, 308, 358, 374, 375, 377, 380, 386, 392, 394, 394, 404, 417, 454, 465, 473, 493, 500, 513, 514, 521, 531, 540, 552, 554, 560, 562, 589, 645, 650, 742, 755, 766, 788, 896, 912, 915, 928, 937, 940, 959, 965, 987, 989, 1003, 1019, 1025, 1055, 1056, 1066, 1100, 1116]}, "(0, 0, ζ)": {"ζ = 0": [0, 0, 0, 85, 86, 86, 91, 117, 117, 138, 138, 150, 150, 156, 156, 183, 194, 200, 200, 202, 213, 213, 230, 230, 267, 270, 270, 280, 300, 300, 312, 336, 351, 351, 353, 369, 369, 373, 374, 374, 391, 391, 397, 397, 429, 434, 439, 439, 473, 473, 495, 504, 504, 534, 534, 538, 571, 576, 580, 593, 643, 660, 760, 760, 766, 766, 911, 911, 932, 932, 937, 937, 957, 957, 987, 999, 1018, 1044, 1044, 1048, 1048, 1049, 1104, 1130], "ζ = 1/4*": [35, 35, 66, 84, 84, 86, 99, 115, 115, 136, 136, 145, 145, 155, 155, 185, 186, 201, 202, 202, 223, 223, 230, 230, 258, 259, 267, 267, 304, 304, 318, 333, 339, 339, 369, 369, 372, 377, 377, 382, 394, 394, 398, 398, 423, 426, 442, 442, 465, 465, 501, 512, 512, 529, 531, 531, 575, 579, 579, 591, 646, 657, 760, 760, 765, 765, 913, 913, 925, 925, 944, 944, 956, 956, 989, 998, 1021, 1042, 1045, 1045, 1048, 1048, 1110, 1127], "ζ = 1/2": [68, 68, 68, 68, 84, 84, 117, 117, 117, 117, 147, 147, 154, 154, 154, 154, 194, 194, 210, 210, 210, 210, 248, 248, 254, 254, 254, 254, 318, 318, 318, 318, 326, 326, 374, 374, 374, 374, 395, 395, 398, 398, 398, 398, 412, 412, 451, 451, 451, 451, 514, 514, 523, 523, 523, 523, 577, 577, 586, 586, 652, 652, 763, 763, 763, 763, 917, 917, 917, 917, 951, 951, 951, 951, 995, 995, 1029, 1029, 1046, 1046, 1046, 1046, 1120, 1120]}}, "density_of_states": {"bin_width_cm-1": 100, "percent_of_modes": [7, 15, 14, 15, 9, 11, 2, 5, 0, 12, 7, 2]}, "mean_frequency_cm-1": 484, "mean_frequency_by_element_cm-1": {"Sr": 99, "Ti": 328, "Si": 595, "O": 508}, "debye_temperature_of_the_mean_frequency_K": 929, "widest_gap_cm-1": 90, "branch_groups": [{"branches": 60, "range_cm-1": [0, 593], "kinetic_energy_percent": {"O": 64, "Si": 16}}, {"branches": 2, "range_cm-1": [640, 661], "kinetic_energy_percent": {"O": 52, "Si": 44}}, {"branches": 4, "range_cm-1": [742, 802], "kinetic_energy_percent": {"Si": 54, "O": 45}}, {"branches": 16, "range_cm-1": [892, 1080], "kinetic_energy_percent": {"O": 70, "Si": 30}}, {"branches": 2, "range_cm-1": [1098, 1130], "kinetic_energy_percent": {"O": 68, "Si": 32}}], "zero_point_energy_meV_per_atom": 90.1, "vibrational_free_energy_meV_per_atom": {"50 K": 90, "100 K": 89, "200 K": 81, "298 K": 68, "600 K": -5, "1000 K": -153}, "vibrational_entropy_J_per_K_mol_atoms": {"50 K": 1.1, "100 K": 4.0, "200 K": 10.4, "298 K": 16.1, "600 K": 29.5, "1000 K": 41.1}, "isochoric_heat_capacity_J_per_K_mol_atoms": {"50 K": 2.4, "100 K": 6.3, "200 K": 12.4, "298 K": 16.3, "600 K": 21.7, "1000 K": 23.6}, "isochoric_specific_heat_at_298_K_J_per_g_K": 0.626, "mean_on_site_force_constant_N_per_m": {"Sr": 65, "Ti": 376, "Si": 749, "O": 334}, "rms_displacement_along_one_axis_at_298_K_Å": {"Sr": 0.11, "Ti": 0.068, "Si": 0.065, "O": 0.091}, "rms_displacement_along_one_axis_at_0_K_Å": {"Sr": 0.047, "Ti": 0.039, "Si": 0.041, "O": 0.057}, "rms_displacement_by_axis_at_298_K_Å": {"Sr": {"c": 0.127, "perpendicular to c": 0.101}, "Ti": {"c": 0.062, "perpendicular to c": 0.071}, "Si": {"c": 0.069, "perpendicular to c": 0.064}, "O": {"c": 0.099, "perpendicular to c": 0.087}}}, "ground_state": {"method": "r²SCAN", "program": "dft", "energy_above_hull_meV_per_atom": 8, "magnetic_order": "none"}, "notes_on_the_results": {"notes": ["The optical frequencies at Γ are without the shift of the longitudinal modes, which takes none above the highest.", "The zone's boundary is listed only where a wave doubles the cell. The softest mode there has 70% of its kinetic energy on Sr and 26% on O, and moves the atoms mostly along c. Sr moves furthest."]}, "run_times": {"this_property": ["r²SCAN single point (28 atoms, 48 k-points): 25 s on 4 vCPUs (AMD EPYC).", "r²SCAN single point, 71 runs: from 12 s (28 atoms, 48 k-points) to 33 s (56 atoms, 24 k-points) on 16 vCPUs (AMD EPYC), summing to 26 min.", "r²SCAN DFPT permittivity and Born charges with their ground state (28 atoms, 48 k-points, further k-points of its own for the field's response): 21 s on 16 vCPUs (AMD EPYC).", "phonopy, phonon spectrum and thermal properties from given force constants (28 atoms): 12 s on 4 vCPUs (Intel Xeon).", "phonopy, phonon density of states from given force constants (28 atoms): 3 s on 4 vCPUs (Intel Xeon).", "phonopy, phonon dispersion from given force constants (28 atoms): 3 s on 4 vCPUs (Intel Xeon).", "Together these used 7.0 vCPU-hours."]}}